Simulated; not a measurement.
{"formula": "Na3Ca3GaSb4", "space_group": "P6_3mc", "property": "Bader charges", "method": {"name": "r²SCAN+rVV10, with Bader's analysis of the density", "program": "our DFT code", "known_error": "In our tests on over 100 crystals, our DFT code's and VASP's mean charges of an element differed by 0.01 e in the median, and by about 0.3 e at most, in perchlorates, where our DFT code's match a calculation with all the electrons."}, "notes": ["Sites are numbered by element in the order of the structure's list, and are given only where an element's atoms differ by 0.05 e or more.", "A Bader charge is not an oxidation state: in a salt it's usually smaller, and in an alloy it also counts how the atoms share the space.", "Our own script averages the atoms' charges, and gives any maximum of the density on a bond between two like atoms of a non-metal or metalloid to those atoms.", "The values leave out spin–orbit coupling.", "The remaining notes are on the crystal's structure and ground state.", "The ground state's two gaps alone don't show whether spin–orbit coupling has inverted the bands.", "With spin–orbit coupling a gap in r²SCAN+rVV10 is usually too narrow, unless the bands are inverted, so it needn't be nearer the real one than the gap without."], "caution": "The crystal's structure or ground state is in some doubt; see the notes after the results.", "values": {"mean_charges_e": {"Na": 0.8, "Ca": 1.41, "Ga": 0.2, "Sb": -1.71}, "charges_of_unlike_sites_e": {"Sb1": -1.75, "Sb2": -1.69}, "mean_basin_volumes_Å3": {"Na": 11.1, "Ca": 15.9, "Ga": 18.5, "Sb": 55.7}}, "structure": {"cell": {"a": 9.97, "c": 7.555}, "sites": [["Na", "6c", 0.1419, 0.8581, 0], ["Ca", "6c", 0.4814, 0.5186, 0.3174], ["Ga", "2b", "1/3", "2/3", 0.6958], ["Sb", "2b", "1/3", "2/3", 0.0555], ["Sb", "6c", 0.1878, 0.8122, 0.586]], "relaxed_in": "r²SCAN+rVV10", "starting_structure": "a guess, made by putting other elements into another crystal's structure, and relaxing or resizing it with learned potentials"}, "ground_state": {"method": "r²SCAN+rVV10", "program": "our DFT code", "energy_above_hull_meV_per_atom": 0, "magnetic_order": "none"}, "notes_on_the_results": {"notes": ["The remaining notes are on the crystal's structure and ground state.", "In r²SCAN+rVV10, a gap as narrow as this crystal's is often half the real one, or less."]}, "run_times": {"this_property": ["Our DFT code, r²SCAN+rVV10 single point with Bader charges (22 atoms, 80 k-points): 13 s on 16 vCPUs (AMD EPYC)."]}}